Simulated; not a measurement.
{"material": "Cmcm CrB(010) on P-3m1 Ge₂Sb₂Te₅(0001)", "family": "metals on semiconductors and insulators", "design": {"substrate": "Ge2Sb2Te5", "film": "CrB", "fit": 1}, "method": "One abrupt interface between two stoichiometric slabs in vacuum, at 0 K, with the film strained to the substrate. Indices are on the axes of each space group's standard setting. Each crystal was relaxed beforehand in r²SCAN+rVV10 in VASP. The learned potential PET-MAD ranked its faces and endings, and with D3 chose the arrangement, and but for magnetic metals and some other magnets set the film's thinning and inner displacements and each slab's far face, which DFT holds as they are. r²SCAN+rVV10 in our DFT code (PAW, 480 eV, dipole correction) relaxed up to 6 Å on each side of the interface, and the same atoms of each slab alone, for up to three pairs of endings. The values are those of the pair with the highest work of separation less the cost of its two cuts, which is the potential's less what the bare slabs gain in DFT. Band edges are those of the unstrained bulk crystals in HSE06, plus any spin–orbit shift from r²SCAN in VASP, lined up by the atoms' potentials in each slab's middle, and followed to the interface along any field there.", "check_against_measurements": {"summary": "The barriers were compared with published measurements on 249 pairs, whatever face was measured and with a pair's two barriers related by its measured gap, and were 0.45 eV off for electrons and 0.53 for holes (root mean square), with the largest misses on wide gaps. Their differences between two substrates under one metal beat predicting none, though for electrons only narrowly without the gaps of over 5 eV, but those between two metals on one substrate didn't: they were 0.44 eV off against 0.38, though 70% of those measured at 0.2 eV or more had the right sign. The works were compared with those of 62 pairs, mostly from liquid drops on ceramics or glass and then raised by 28% (the median by which the solid metals' calculated surface energies exceed their liquids' measured surface tensions), and were 0.76 J/m² too high on average, most of all on nitrides, SiC and diamond, and their differences were worse than predicting none (1.04 against 0.54 J/m²). The dipole is unchecked. Where two metals' barriers were calculated to differ by 0.65 eV or more, the measured difference was typically a third of that, so a ranking of metals is the calculation's, and may not hold in real contacts. The 25 electron barriers that were calculated at 0.6 eV or less, with 1.5 eV or more for holes, were 0.5 eV too low on average. About a fifth of the library was added after this comparison: most of its magnets, ordered alloys and semimetals, every crystal of over 24 atoms, and those with Pr, Nd or a noble gas. Eleven electron barriers with those metals, seven of them Cr's, were then 0.77 eV off, or 0.43 without Cr on BN, which was 2.2 eV too low. Three more were stopped unfinished.", "properties": {"electron barrier": {"bar": "missed, with an error in a change of substrate of 0.63 eV, against a bar of 0.40 and 1.31 for predicting no change", "least_change_taken_as_resolved": "0.65 eV"}, "hole barrier": {"bar": "missed, with an error in a change of substrate of 0.80 eV, against a bar of 0.40 and 1.71 for predicting no change", "least_change_taken_as_resolved": "0.8 eV"}}, "failed": {"a barrier's change between two metals on one substrate": "an error of 0.44 eV, against a bar of 0.40 and 0.38 for predicting no change", "work of separation": "an error in a change of 1.04 J/m², against a bar of 0.45 and 0.54 for predicting no change"}}, "known_limit": "Against measurements of liquid metals on crystals with a gap, this method's works of separation did worse than predicting no change. They are those of ideal, clean faces, and can be many times the measured ones, above all on diamond, SiC and nitrides.", "warnings": ["Spin–orbit coupling may close or invert Ge₂Sb₂Te₅'s gap, which these edges don't allow for, so they may be out by a few tenths of an eV.", "Ge₂Sb₂Te₅ is a small ordered cell, which stands for a crystal whose mixed atoms are usually disordered. Its gap and band edges may differ from a random one's by a few tenths of an eV.", "Nothing tests how far the two crystals would react in time, or whether this interface could be grown. Other faces, endings or oxygen contents can give very different values."], "substrate": {"formula": "Ge2Sb2Te5", "space_group": "P-3m1", "lattice_lengths_A": [4.243, 4.243, 17.33], "face": "(0001)", "cells_in_the_ending": 1, "outer_planes_before_relaxing": "Te, Sb at 1.7 Å", "on_the_relaxed_bare_face": "each element's outermost atom lies at a depth of 0.0 Å for Te, 1.7 Å for Sb and 5.4 Å for Ge", "hse06_gap_eV": 0.33, "r2scan_rvv10_gap_without_spin_orbit_coupling_eV": 0.37, "spin_orbit_coupling_included": true, "bare_ionisation_energy_eV": 4.69, "bare_electron_affinity_eV": 4.35}, "film": {"formula": "CrB", "space_group": "Cmcm", "lattice_lengths_A": [2.905, 7.79, 2.899], "face": "(010)", "cells_in_the_ending": 1, "outer_planes_before_relaxing": "Cr, B at 0.6 Å, B at 1.6 Å, Cr at 2.3 Å", "on_the_relaxed_bare_face": "each element's outermost atom lies at a depth of 0.0 Å for Cr and 0.4 Å for B", "note": "The lattice lengths are the unstrained crystal's, and the bare levels the strained film's.", "bare_work_function_eV": 4.18}, "fit": "9 cells of CrB(010) on 5 of Ge₂Sb₂Te₅(0001), with [101] along [11-20], in 78.0 Å² and 198 atoms; the film is strained by +3.4% and −0.5% in the plane and −0.5% along its normal", "values": {"electron_barrier_eV": 0.06, "hole_barrier_eV": 0.27, "work_of_separation_J_per_m2": 1.65, "shortest_distance_across_A": 2.45, "interface_dipole_eV": -0.24}, "standard_errors": {}, "definitions": {"electron_barrier_eV": "The substrate's conduction edge less the Fermi level.", "hole_barrier_eV": "The Fermi level less the substrate's valence edge.", "work_of_separation_J_per_m2": "The energy to part the interface into two relaxed slabs, with the film still strained.", "shortest_distance_across_A": "The shortest distance between an atom of the substrate and one of the film.", "interface_dipole_eV": "How far joining raises the film's levels against the substrate's, from where a common vacuum level puts them."}, "search": ["the learned potential PET-MAD, with D3's dispersion, relaxed 32 placings of 2 pairs of endings, and has a work of separation of 1.98 J/m² for this one", "Ge₂Sb₂Te₅ ends, before relaxing and in one cell of its face, in Te, Sb at 1.7 Å", "CrB ends, before relaxing and in one cell of its face, in Cr, B at 0.6 Å, B at 1.6 Å, Cr at 2.3 Å"], "other_endings": ["in the same DFT with CrB ending in B, Cr at 0.6 Å, Cr at 2.3 Å, B at 2.9 Å, which ranks 0.86 J/m² behind: electron barrier −0.06 eV, hole barrier 0.39 eV, dipole +0.73 eV and work of separation 0.74 J/m², with a bare work function of 5.03 eV for CrB and B–Te nearest across (its joined cell's furthest atom, of Te, moved 0.36 Å; less sure, for charge in r²SCAN's own bands and a negative barrier)"], "bonding": "shortest distance across 2.45 Å (B–Te, the film's atom first); contacts within 1.17 times their covalent radii and 0.7 Å of both atoms' shortest: B–Te 2.6 per nm² at 2.45–2.52 Å, Cr–Te 14.1 per nm² at 2.56–2.81 Å", "structure": {"cell_A": [[4.243, 0.0, 0.0], [-2.122, 18.374, 0.0], [0.0, 0.0, 57.6]], "symbols": "Te Sb Te Ge Te Ge Te Sb Te Te Sb Te Ge Te Ge Te Sb Te Te Sb Te Ge Te Ge Te Sb Te Te Sb Te Ge Te Ge Te Sb Te Te Sb Te Ge Te Ge Te Sb Te Te Sb Te Ge Te Ge Te Sb Te Te Sb Te Ge Te Ge Te Sb Te Te Sb Te Ge Te Ge Te Sb Te Te Sb Te Ge Te Ge Te Sb Te Te Sb Te Ge Te Ge Te Sb Te Cr B B Cr Cr B B Cr Cr B B Cr Cr B B Cr Cr B B Cr Cr B B Cr Cr B B Cr Cr B B Cr Cr B B Cr Cr B B Cr Cr B B Cr Cr B B Cr Cr B B Cr Cr B B Cr Cr B B Cr Cr B B Cr Cr B B Cr Cr B B Cr Cr B B Cr Cr B B Cr Cr B B Cr Cr B B Cr Cr B B Cr Cr B B Cr Cr B B Cr Cr B B Cr Cr B B Cr", "substrate_atoms": 90, "positions_from_the_learned_potential_A": [[2.12, 1.23, 6.91], [0.01, 0.0, 8.62], [0.0, 2.45, 10.63], [2.12, 1.22, 12.29], [0.0, 0.0, 14.01], [0.0, 2.45, 15.73], [2.12, 1.22, 17.39], [0.0, 0.0, 19.42], [0.0, 2.45, 21.12], [2.12, 1.22, 24.23], [0.0, 0.0, 25.93], [0.0, 2.45, 27.96], [2.12, 1.22, 29.62], [0.0, 0.0, 31.34], [0.0, 2.45, 33.06], [2.11, 1.1, 34.87], [2.12, 18.18, 36.64], [0.02, 2.56, 38.46], [0.0, 4.9, 6.91], [2.13, 3.68, 8.62], [2.12, 6.13, 10.63], [0.0, 4.9, 12.29], [2.12, 3.67, 14.01], [2.12, 6.12, 15.73], [0.0, 4.9, 17.39], [2.12, 3.67, 19.42], [2.12, 6.12, 21.12], [0.0, 4.9, 24.23], [2.12, 3.67, 25.93], [2.12, 6.12, 27.96], [0.0, 4.9, 29.62], [2.12, 3.67, 31.34], [2.12, 6.12, 33.06], [-0.0, 5.03, 34.76], [2.13, 3.69, 36.72], [2.11, 6.1, 38.4], [2.12, 8.58, 6.91], [0.01, 7.35, 8.62], [0.0, 9.8, 10.63], [2.12, 8.57, 12.29], [0.0, 7.35, 14.01], [0.0, 9.8, 15.73], [2.12, 8.57, 17.39], [0.0, 7.35, 19.42], [0.0, 9.8, 21.12], [2.12, 8.57, 24.23], [0.0, 7.35, 25.93], [0.0, 9.8, 27.96], [2.12, 8.57, 29.62], [0.0, 7.35, 31.34], [0.0, 9.8, 33.06], [2.12, 8.56, 34.71], [-0.01, 7.37, 36.68], [-0.01, 9.69, 39.07], [0.0, 12.25, 6.91], [2.13, 11.03, 8.62], [2.12, 13.48, 10.63], [0.0, 12.25, 12.29], [2.12, 11.02, 14.01], [2.12, 13.47, 15.73], [0.0, 12.25, 17.39], [2.12, 11.02, 19.42], [2.12, 13.47, 21.12], [0.0, 12.25, 24.23], [2.12, 11.02, 25.93], [2.12, 13.47, 27.96], [0.0, 12.25, 29.62], [2.12, 11.02, 31.34], [2.12, 13.47, 33.06], [-0.01, 12.24, 34.95], [2.12, 11.02, 36.68], [2.12, 13.52, 38.37], [2.12, 15.93, 6.91], [0.01, 14.7, 8.62], [0.0, 17.15, 10.63], [2.12, 15.92, 12.29], [0.0, 14.7, 14.01], [0.0, 17.15, 15.73], [2.12, 15.92, 17.39], [0.0, 14.7, 19.42], [0.0, 17.15, 21.12], [2.12, 15.92, 24.23], [0.0, 14.7, 25.93], [0.0, 17.15, 27.96], [2.12, 15.92, 29.62], [0.0, 14.7, 31.34], [0.0, 17.15, 33.06], [2.12, 15.93, 34.71], [-0.01, 14.98, 36.91], [-0.01, 17.73, 39.1], [1.04, 4.52, 50.69], [3.17, 4.52, 50.26], [-0.02, 5.54, 49.19], [2.1, 5.54, 48.55], [-0.02, 5.54, 46.95], [2.1, 5.54, 46.34], [3.16, 6.56, 45.32], [3.17, 4.52, 44.7], [1.05, 4.52, 43.08], [3.17, 4.52, 42.45], [-0.02, 5.55, 41.42], [2.11, 5.56, 40.91], [1.04, 8.6, 50.69], [3.17, 8.6, 50.26], [-0.02, 9.62, 49.19], [2.1, 9.62, 48.55], [-0.02, 9.62, 46.95], [2.1, 9.62, 46.34], [-1.08, 10.64, 45.32], [3.16, 8.6, 44.72], [1.05, 8.6, 43.11], [3.16, 8.59, 42.47], [-0.02, 9.63, 41.58], [2.11, 9.63, 40.88], [3.17, 6.56, 50.69], [1.05, 6.56, 50.26], [2.1, 7.58, 49.19], [-0.02, 7.58, 48.55], [2.1, 7.58, 46.95], [-0.02, 7.58, 46.34], [1.04, 8.6, 45.32], [1.04, 6.56, 44.7], [3.16, 6.56, 43.09], [1.03, 6.57, 42.44], [2.09, 7.6, 41.44], [-0.03, 7.62, 40.89], [1.04, 12.68, 50.69], [-1.08, 12.68, 50.26], [-0.02, 13.71, 49.19], [2.1, 13.71, 48.55], [-0.02, 13.71, 46.95], [2.1, 13.71, 46.34], [-1.08, 14.73, 45.32], [-1.08, 12.69, 44.71], [1.05, 12.69, 43.1], [-1.06, 12.68, 42.46], [-0.02, 13.71, 41.42], [2.1, 13.69, 40.92], [-1.08, 10.64, 50.69], [1.05, 10.64, 50.26], [2.1, 11.66, 49.19], [-0.02, 11.67, 48.55], [2.1, 11.66, 46.95], [-0.02, 11.66, 46.34], [1.04, 12.68, 45.32], [1.05, 10.65, 44.72], [-1.08, 10.65, 43.11], [1.06, 10.66, 42.48], [2.11, 11.66, 41.44], [-0.01, 11.65, 40.92], [1.04, 16.77, 50.69], [-1.08, 16.77, 50.26], [-0.02, 17.79, 49.19], [2.1, 17.79, 48.55], [-0.02, 17.79, 46.95], [2.1, 17.79, 46.34], [1.04, 0.44, 45.32], [-1.08, 16.77, 44.72], [1.05, 16.76, 43.11], [-1.09, 16.75, 42.48], [-0.02, 17.79, 41.58], [2.11, 17.77, 40.9], [-1.08, 14.73, 50.69], [1.05, 14.73, 50.26], [2.1, 15.75, 49.19], [-0.02, 15.75, 48.55], [2.1, 15.75, 46.95], [-0.02, 15.75, 46.34], [1.04, 16.77, 45.32], [1.04, 14.73, 44.71], [-1.08, 14.72, 43.1], [1.03, 14.73, 42.46], [2.1, 15.73, 41.44], [-0.02, 15.77, 40.91], [3.17, 2.48, 50.69], [1.05, 2.48, 50.26], [2.1, 3.5, 49.19], [-0.02, 3.5, 48.55], [2.1, 3.5, 46.95], [-0.02, 3.5, 46.34], [1.04, 4.52, 45.32], [1.05, 2.48, 44.7], [3.18, 2.48, 43.09], [1.06, 2.47, 42.44], [2.11, 3.49, 41.42], [-0.02, 3.48, 40.9], [1.04, 0.43, 50.69], [3.17, 0.43, 50.26], [-0.02, 1.46, 49.19], [2.1, 1.46, 48.55], [-0.02, 1.46, 46.95], [2.1, 1.46, 46.34], [3.16, 2.48, 45.32], [3.17, 0.44, 44.72], [1.03, 0.44, 43.11], [3.17, 0.45, 42.47], [-0.01, 1.43, 41.46], [2.12, 1.43, 40.88]], "relaxed_positions_A": [[2.12, 1.23, 6.91], [0.01, 0.0, 8.62], [0.0, 2.45, 10.63], [2.12, 1.22, 12.29], [0.0, 0.0, 14.01], [0.0, 2.45, 15.73], [2.12, 1.22, 17.39], [0.0, 0.0, 19.42], [0.0, 2.45, 21.12], [2.12, 1.22, 24.23], [0.0, 0.0, 25.93], [0.0, 2.45, 27.96], [2.12, 1.22, 29.62], [0.0, 0.0, 31.34], [0.0, 2.45, 33.06], [2.07, 1.14, 34.76], [2.46, 17.85, 36.7], [0.0, 2.56, 38.52], [0.0, 4.9, 6.91], [2.13, 3.68, 8.62], [2.12, 6.13, 10.63], [0.0, 4.9, 12.29], [2.12, 3.67, 14.01], [2.12, 6.12, 15.73], [0.0, 4.9, 17.39], [2.12, 3.67, 19.42], [2.12, 6.12, 21.12], [0.0, 4.9, 24.23], [2.12, 3.67, 25.93], [2.12, 6.12, 27.96], [0.0, 4.9, 29.62], [2.12, 3.67, 31.34], [2.12, 6.12, 33.06], [-0.01, 4.94, 34.72], [2.13, 3.62, 36.75], [2.14, 6.03, 38.4], [2.12, 8.58, 6.91], [0.01, 7.35, 8.62], [0.0, 9.8, 10.63], [2.12, 8.57, 12.29], [0.0, 7.35, 14.01], [0.0, 9.8, 15.73], [2.12, 8.57, 17.39], [0.0, 7.35, 19.42], [0.0, 9.8, 21.12], [2.12, 8.57, 24.23], [0.0, 7.35, 25.93], [0.0, 9.8, 27.96], [2.12, 8.57, 29.62], [0.0, 7.35, 31.34], [0.0, 9.8, 33.06], [2.13, 8.56, 34.75], [0.02, 7.32, 36.73], [0.01, 9.71, 39.06], [0.0, 12.25, 6.91], [2.13, 11.03, 8.62], [2.12, 13.48, 10.63], [0.0, 12.25, 12.29], [2.12, 11.02, 14.01], [2.12, 13.47, 15.73], [0.0, 12.25, 17.39], [2.12, 11.02, 19.42], [2.12, 13.47, 21.12], [0.0, 12.25, 24.23], [2.12, 11.02, 25.93], [2.12, 13.47, 27.96], [0.0, 12.25, 29.62], [2.12, 11.02, 31.34], [2.12, 13.47, 33.06], [-0.0, 12.23, 34.83], [2.11, 11.05, 36.67], [1.92, 13.58, 38.4], [2.12, 15.93, 6.91], [0.01, 14.7, 8.62], [0.0, 17.15, 10.63], [2.12, 15.92, 12.29], [0.0, 14.7, 14.01], [0.0, 17.15, 15.73], [2.12, 15.92, 17.39], [0.0, 14.7, 19.42], [0.0, 17.15, 21.12], [2.12, 15.92, 24.23], [0.0, 14.7, 25.93], [0.0, 17.15, 27.96], [2.12, 15.92, 29.62], [0.0, 14.7, 31.34], [0.0, 17.15, 33.06], [2.05, 15.85, 34.57], [-0.36, 15.14, 36.92], [0.1, 17.81, 39.16], [1.08, 4.56, 50.72], [3.2, 4.56, 50.3], [0.02, 5.58, 49.22], [2.14, 5.58, 48.59], [0.02, 5.58, 46.98], [2.14, 5.58, 46.37], [3.2, 6.6, 45.36], [3.2, 4.56, 44.73], [1.08, 4.56, 43.12], [3.2, 4.56, 42.45], [0.01, 5.58, 41.43], [2.13, 5.6, 40.95], [1.08, 8.64, 50.72], [3.2, 8.64, 50.3], [0.02, 9.66, 49.22], [2.14, 9.66, 48.59], [0.02, 9.66, 46.98], [2.14, 9.66, 46.37], [-1.04, 10.68, 45.36], [3.2, 8.64, 44.74], [1.08, 8.64, 43.13], [3.18, 8.63, 42.48], [0.01, 9.66, 41.57], [2.14, 9.67, 40.9], [3.2, 6.6, 50.72], [1.08, 6.6, 50.3], [2.14, 7.62, 49.22], [0.02, 7.62, 48.59], [2.14, 7.62, 46.98], [0.02, 7.62, 46.37], [1.08, 8.64, 45.36], [1.08, 6.6, 44.73], [3.19, 6.6, 43.12], [1.06, 6.6, 42.46], [2.13, 7.64, 41.47], [0.01, 7.64, 40.93], [1.08, 12.72, 50.72], [-1.04, 12.72, 50.3], [0.02, 13.74, 49.22], [2.14, 13.75, 48.59], [0.02, 13.74, 46.98], [2.14, 13.74, 46.37], [-1.04, 14.76, 45.36], [-1.05, 12.72, 44.73], [1.08, 12.73, 43.12], [-1.04, 12.73, 42.47], [0.01, 13.75, 41.44], [2.14, 13.74, 40.95], [-1.04, 10.68, 50.72], [1.08, 10.68, 50.3], [2.14, 11.7, 49.22], [0.02, 11.7, 48.59], [2.14, 11.7, 46.98], [0.02, 11.7, 46.37], [1.08, 12.72, 45.36], [1.08, 10.68, 44.74], [-1.06, 10.69, 43.13], [1.09, 10.69, 42.48], [2.14, 11.7, 41.47], [0.02, 11.69, 40.94], [1.08, 16.81, 50.72], [-1.04, 16.81, 50.3], [0.02, 17.83, 49.22], [2.14, 17.83, 48.59], [0.02, 17.83, 46.98], [2.14, 17.83, 46.37], [1.08, 0.47, 45.36], [-1.04, 16.8, 44.74], [1.1, 16.79, 43.14], [-1.04, 16.79, 42.5], [0.03, 17.83, 41.61], [2.16, 17.82, 40.94], [-1.04, 14.76, 50.72], [1.08, 14.76, 50.3], [2.14, 15.79, 49.22], [0.02, 15.79, 48.59], [2.14, 15.79, 46.98], [0.02, 15.79, 46.37], [1.08, 16.81, 45.36], [1.08, 14.76, 44.73], [-1.04, 14.76, 43.13], [1.08, 14.76, 42.46], [2.15, 15.78, 41.47], [0.02, 15.81, 40.95], [3.2, 2.51, 50.72], [1.08, 2.51, 50.3], [2.14, 3.54, 49.22], [0.02, 3.54, 48.59], [2.14, 3.54, 46.98], [0.02, 3.54, 46.37], [1.08, 4.56, 45.36], [1.08, 2.52, 44.73], [3.21, 2.53, 43.12], [1.09, 2.52, 42.47], [2.14, 3.54, 41.43], [0.02, 3.52, 40.94], [1.08, 0.47, 50.72], [3.2, 0.47, 50.3], [0.02, 1.49, 49.22], [2.14, 1.5, 48.59], [0.02, 1.5, 46.98], [2.14, 1.5, 46.37], [3.2, 2.52, 45.36], [3.2, 0.47, 44.74], [1.08, 0.48, 43.14], [3.22, 0.48, 42.5], [0.03, 1.48, 41.49], [2.16, 1.48, 40.93]], "largest_force_eV_per_A": 0.062}, "run_times": ["structure search with the learned potential PET-MAD and D3 (198 atoms): 418 s on 16 vCPUs (AMD EPYC).", "r²SCAN+rVV10 potentials and edges of a bulk crystal in our DFT code (9 atoms): 9 s on 16 vCPUs (AMD EPYC).", "HSE06 band edges of a bulk crystal in our DFT code (9 atoms): 17 s on 16 vCPUs (AMD EPYC).", "r²SCAN+rVV10 relaxation of a slab in our DFT code, 5 runs (90 to 198 atoms): 152 to 1,824 s each on 16 vCPUs (AMD EPYC, Intel Xeon).", "r²SCAN+rVV10 single point of a slab in our DFT code, 5 runs (90 to 198 atoms): 104 to 935 s each on 16 vCPUs (AMD EPYC, Intel Xeon)."]}